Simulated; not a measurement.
{"formula": "Tl2Se3O7", "space_group": "P-1", "property": "Bader charges", "method": {"name": "r²SCAN, with Bader's analysis of the density", "program": "our DFT code", "known_error": "In our tests on over 100 crystals, our DFT code's and VASP's mean charges of an element differed by 0.01 e in the median, and by about 0.3 e at most, in perchlorates, where our DFT code's match a calculation with all the electrons."}, "notes": ["Sites are numbered by element in the order of the structure's list, and are given only where an element's atoms differ by 0.05 e or more.", "A Bader charge is not an oxidation state: in a salt it's usually smaller, and in an alloy it also counts how the atoms share the space.", "Our own script averages the atoms' charges, and gives any maximum of the density on a bond between two like atoms of a non-metal or metalloid to those atoms.", "The values leave out spin–orbit coupling.", "The remaining notes are on the crystal's structure and ground state.", "The gap in r²SCAN is typically 20 to 30% too narrow, by our tests."], "caution": "The crystal's structure or ground state is in some doubt; see the notes after the results.", "values": {"mean_charges_e": {"Tl": 0.81, "Se": 2.03, "O": -1.1}, "charges_of_unlike_sites_e": {"O1": -1.06, "O2": -1.12, "O3": -1.12, "O4": -1.12, "O5": -1.05, "O6": -1.13, "O7": -1.09}, "mean_basin_volumes_Å3": {"Tl": 32.1, "Se": 16.8, "O": 15.8}}, "structure": {"cell": {"a": 6.816, "b": 7.601, "c": 11.074, "alpha": 65.11, "beta": 65.57, "gamma": 65.36}, "sites": [["Tl", "2i", 0.0643, 0.388, 0.3274], ["Tl", "2i", 0.3415, 0.3669, 0.928], ["Se", "2i", 0.1392, 0.891, 0.2539], ["Se", "2i", 0.3337, 0.9404, 0.8197], ["Se", "2i", 0.474, 0.2683, 0.5273], ["O", "2i", 0.1064, 0.8968, 0.8073], ["O", "2i", 0.1763, 0.7165, 0.1867], ["O", "2i", 0.2084, 0.3504, 0.5238], ["O", "2i", 0.3325, 1.0048, 0.1407], ["O", "2i", 0.4891, -0.004, 0.6397], ["O", "2i", 0.4672, 0.3589, 0.6425], ["O", "2i", 0.5221, 0.2985, 0.1293]], "relaxed_in": "r²SCAN", "starting_structure": "a guess, made by putting other elements into another crystal's structure, and relaxing or resizing it with learned potentials"}, "ground_state": {"method": "r²SCAN", "program": "our DFT code", "energy_above_hull_meV_per_atom": 0, "magnetic_order": "none"}, "notes_on_the_results": {"notes": ["The remaining notes are on the crystal's structure and ground state.", "The crystal's relaxation moved far from the starting structure."]}, "run_times": {"this_property": ["Our DFT code, r²SCAN single point with Bader charges (24 atoms, 100 k-points): 23 s on 16 vCPUs (Intel Xeon)."]}}